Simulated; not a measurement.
{"property": "ideal shear strength", "host": "Ge", "host_structure": "diamond-cubic", "load": "shear on (1 1 1) along [1 1 -2]", "guest": "Sn on 1 of 32 Ge sites", "cell": "Ge31Sn", "series": ["The ideal strength of diamond-cubic Ge in shear on (1 1 1) along [1 1 -2], with a guest on 1 of 32 Ge sites", "The ideal strength of diamond-cubic Ge in shear on (1 1 1) along [1 1 -2], by its share of Sn on Ge sites"], "definition": "The crystal's (1 1 1) planes, whose normal is z, are sheared evenly towards [1 1 -2], which is x, with its atoms and the other five stresses relaxed. The guests form an ordered, neutral superlattice, whether or not so much would dissolve. Its planes of guests can set the peak, so a random solution's strength may be quite different. The ideal strength is the first peak of the true stress against the engineering strain, along a path that keeps the cell's periodicity and the symmetry that the load leaves. It is an upper bound for a crystal with no defects, and real ones usually fail far below it.", "method": "r²SCAN and PBEsol each relaxed the crystal and followed its own path, in VASP 6.6.1 (a patched build), in a cell of 32 atoms with 108 k-points and Gaussian smearing of 0.1 eV. All values are from plane waves to 600 eV and the PAW datasets Ge_d_GW and Sn_d_GW. Stresses were corrected for the basis's Pulay stress. An optimiser of ours relaxed whatever the load's symmetry leaves free, until what was left should change the stress by about 1% or 0.02 GPa, though a point, even the peak, can be some 6% high where the crystal is about to give way. The highest point was then nudged, within that symmetry, and relaxed again more tightly. A fall of under 2% or 0.1 GPa isn't counted as a peak. The peak is the highest calculated point, so its strain can be off by half a step, and its stress can be about 2% low. The runs had no spin. With no load, the cell was also relaxed from a shake, which found nothing over 0.015 eV lower. It was then relaxed with each unlike bond of the guest pulled open by 1 Å, which found nothing over 0.01 eV lower. The pure host's path, on its own usual k-mesh, was tested near its highest stress, and further back if it was unstable there. The test took the phonons by finite displacements (Phonopy), at the 16 wavevectors of a supercell of 32 atoms with 64 k-points, and long waves in every direction from the elastic constants under that stress. It misses instabilities at other wavevectors, and any that has healed by that strain. Wavevectors are in the conventional cell's reciprocal vectors. Gaps are those on the k-mesh. There is no spin–orbit coupling, zero-point motion or temperature.", "known_errors": "Values of this sort haven't been checked against measurements. In a sample of cases, a finer k-mesh with less smearing moved most peaks by under 1%, but several metals' by up to 7%. Where a curve pauses, the mesh can also decide whether that pause counts as the first peak, and so change the value severalfold. Single points in a second code, our DFT code, on the same structures gave most peak stresses within 2%, and all over 1 GPa within 6%. ", "doubts": ["Some of these results are doubtful; see the notes after them."], "peak_stress_GPa": {"r2SCAN": 5.93, "PBEsol": 4.49, "RPBE": null}, "agreement": "The methods span 1.44 GPa, or 28% of their mean size.", "strain_at_the_peak_percent": {"r2SCAN": 28.0, "PBEsol": 21.0, "RPBE": null}, "how_the_path_ends": {"r2SCAN and PBEsol": "The stress passes through a smooth peak."}, "earlier_instability": "Whether a distortion that the path forbids sets in earlier wasn't tested. In r²SCAN, in the pure host, no tested phonon or long wave is clearly unstable at a strain of 24.5%, where the stress is 98% of its highest.", "pure_host_peak_stress_on_the_same_k_points_GPa": {"r2SCAN": 6.22, "PBEsol": 4.74, "RPBE": 4.94}, "change_from_the_pure_host_percent": {"r2SCAN": -4.6, "PBEsol": -5.3, "RPBE": null}, "agreement_on_the_change": "The methods agree on the sign. They span 0.7 percentage points, or 14% of their mean size.", "unstrained_crystal": {"space_group": "I-43m (217)", "conventional_cell_to_which_the_indices_refer_as_a_mean_over_the_supercell": {"r2SCAN": {"a_ang": 5.709}, "PBEsol": {"a_ang": 5.702}}, "volume_that_the_guest_adds_good_to_about_1_r2SCAN_ang3": 10.9, "structure_r2SCAN": {"cell_ang": [[4.661, -8.074, -3.296], [0.0, 0.0, -9.888], [4.661, 8.074, -3.296]], "atoms_ang": ["Ge 0.000 0.000 -7.288", "Ge 3.489 6.043 -9.860", "Ge 3.491 6.047 -7.401", "Ge 2.331 4.037 -6.592", "Ge 2.336 4.046 -4.135", "Ge 1.176 2.037 -3.318", "Ge 1.226 2.123 -0.867", "Ge 3.489 -6.043 -9.860", "Ge 3.491 -6.047 -7.401", "Ge 6.970 0.000 -9.911", "Ge 6.872 0.000 -7.459", "Ge 5.798 -2.030 -6.595", "Ge 5.827 -2.000 -4.120", "Ge 4.665 -4.006 -3.299", "Ge 4.677 -4.046 -10.713", "Ge 2.331 -4.037 -6.592", "Ge 2.336 -4.046 -4.135", "Ge 5.798 2.030 -6.595", "Ge 5.827 2.000 -4.120", "Ge 4.661 0.000 -3.296", "Ge 4.650 0.000 -10.727", "Ge 3.521 -2.037 -9.891", "Ge 3.480 -2.027 -7.417", "Ge 1.176 -2.037 -3.318", "Ge 1.226 -2.123 -0.867", "Ge 4.665 4.006 -3.299", "Ge 4.677 4.046 -10.713", "Ge 3.521 2.037 -9.891", "Ge 3.480 2.027 -7.417", "Ge 2.344 0.000 -6.564", "Ge 2.341 0.000 -4.105", "Sn 0.000 0.000 0.000"]}}, "path_r2SCAN": {"columns": ["strain_percent", "stress_GPa", "energy_meV_per_atom", "volume_change_percent", "strain_along_z_percent", "the_Ge–Sn_bond_that_stretches_most_ang", "gap_eV"], "rows": ["0.0 | 0.0 | 0.0 | 0.0 | 0.0 | 2.6 | 0.2", "1.4 | 0.62 | 0.6 | 0.1 | 0.0 | 2.602 | 0.12", "3.5 | 1.5 | 3.9 | 0.0 | 0.0 | 2.609 | 0.0", "7.0 | 2.83 | 15.0 | 0.0 | 0.1 | 2.618 | 0.0", "10.5 | 3.91 | 32.5 | 0.0 | 0.2 | 2.626 | 0.0", "14.0 | 4.72 | 54.9 | 0.0 | 0.4 | 2.636 | 0.0", "17.5 | 5.36 | 81.3 | -0.4 | 0.4 | 2.644 | 0.0", "21.0 | 5.79 | 110.7 | -0.9 | 0.3 | 2.651 | 0.0", "24.5 | 5.89 | 141.3 | -1.2 | 0.3 | 2.664 | 0.0", "28.0 | 5.93 | 172.4 | -1.6 | 0.3 | 2.68 | 0.0", "31.5 | 5.89 | 203.3 | -2.1 | 0.2 | 2.698 | 0.0", "35.0 | 5.78 | 234.2 | -2.8 | -0.2 | 2.713 | 0.0"]}, "path_PBEsol_strain_percent_and_stress_GPa": "0.0 0.0; 1.4 0.53; 3.5 1.29; 7.0 2.39; 10.5 3.27; 14.0 3.89; 17.5 4.38; 21.0 4.49; 24.5 4.48; 28.0 4.41; 31.5 4.23", "at_the_highest_stress_r2SCAN": {"space_group": "Cm (8)", "stresses_xx_yy_zz_yz_xz_xy_GPa_tension_positive": [0.01, 0.01, 0.01, 0.0, 5.93, 0.0], "bonds_in_the_cell_with_their_lengths_unstrained_and_here_ang": ["2 Ge–Ge: 2.45 to 2.53", "2 Ge–Sn: 2.60 to 2.68", "2 Ge–Ge: 2.45 to 2.52", "2 Ge–Ge: 2.47 to 2.54", "9 Ge–Ge: 2.46 to 2.52", "10 Ge–Ge: 2.47 to 2.53", "1 Ge–Ge: 2.45 to 2.50", "5 more sets", "10 Ge–Ge: 2.46 to 2.45", "2 Ge–Ge: 2.46 to 2.44", "2 Ge–Ge: 2.45 to 2.43"], "structure": {"cell_ang": [[3.516, -8.32, -3.305], [-2.769, 0.0, -9.916], [3.516, 8.32, -3.305]], "atoms_ang": ["Ge -1.977 0.000 -7.329", "Ge 0.526 6.225 -9.866", "Ge 1.287 6.225 -7.463", "Ge 0.324 4.160 -6.567", "Ge 1.113 4.162 -4.181", "Ge 0.146 2.097 -3.283", "Ge 0.960 2.206 -0.898", "Ge 0.526 -6.225 -9.866", "Ge 1.287 -6.225 -7.463", "Ge 3.814 0.000 -9.942", "Ge 4.479 0.000 -7.540", "Ge 3.646 -2.097 -6.583", "Ge 4.448 -2.050 -4.180", "Ge 3.476 -4.103 -3.270", "Ge 1.493 -4.162 -10.783", "Ge 0.324 -4.160 -6.567", "Ge 1.113 -4.162 -4.181", "Ge 3.646 2.097 -6.583", "Ge 4.448 2.050 -4.180", "Ge 3.484 0.000 -3.277", "Ge 1.440 0.000 -10.786", "Ge 0.534 -2.096 -9.878", "Ge 1.282 -2.095 -7.466", "Ge 0.146 -2.097 -3.283", "Ge 0.960 -2.206 -0.898", "Ge 3.476 4.103 -3.270", "Ge 1.493 4.162 -10.783", "Ge 0.534 2.096 -9.878", "Ge 1.282 2.095 -7.466", "Ge 0.390 0.000 -6.535", "Ge 1.111 0.000 -4.125", "Sn -0.057 0.000 0.047"]}}, "notes_on_the_results": {"doubts": ["RPBE gave no result. Its run crashed, or ran out of time or memory.", "HSE06 gave no result. Our computing time ended before its runs did.", "A trial of moments at the highest stress gave no result. Our computing time ended before its runs did."]}, "run_times": ["r²SCAN relaxation of the crystal, in VASP, 2 runs (2 atoms): 29 to 154 s each on 16 vCPUs (AMD EPYC, Intel Xeon).", "r²SCAN relaxations of the crystal with its guest, in VASP (32 atoms): 29,724 s on 32 vCPUs (AMD EPYC).", "r²SCAN relaxation of the crystal, in VASP (32 atoms): 22,161 s on 32 vCPUs (AMD EPYC).", "r²SCAN relaxations along the path, in VASP, 13 runs (32 atoms): 1,728 to 35,665 s each on 32 vCPUs (AMD EPYC, Intel Xeon).", "r²SCAN relaxations along the path, in VASP, 6 runs (2 atoms): 842 to 1,581 s each on 16 vCPUs (AMD EPYC, Intel Xeon).", "r²SCAN phonons and stiffness of the unstrained crystal, in VASP (32 atoms): 3,230 s on 32 vCPUs (AMD EPYC).", "r²SCAN phonons and stiffness of the strained crystal, in VASP (32 atoms): 5,854 s on 32 vCPUs (Intel Xeon).", "PBEsol relaxation of the crystal, in VASP (32 atoms): 1,618 s on 32 vCPUs (AMD EPYC).", "PBEsol relaxations along the path, in VASP, 11 runs (32 atoms): 1,593 to 17,346 s each on 32 vCPUs (AMD EPYC, Intel Xeon).", "PBEsol relaxation of the crystal, in VASP (2 atoms): 11 s on 16 vCPUs (AMD EPYC).", "PBEsol relaxations along the path, in VASP (2 atoms): 561 s on 16 vCPUs (AMD EPYC).", "RPBE relaxation of the crystal, in VASP (32 atoms): 16,288 s on 32 vCPUs (AMD EPYC).", "RPBE relaxations along the path, in VASP, 6 runs (32 atoms): 2,274 to 13,391 s each on 32 vCPUs (AMD EPYC, Intel Xeon).", "relaxations along the path, in VASP, with no result as it passed its time limit: 36,004 s on 32 vCPUs (AMD EPYC).", "RPBE relaxation of the crystal, in VASP (2 atoms): 22 s on 16 vCPUs (AMD EPYC).", "RPBE relaxations along the path, in VASP (2 atoms): 747 s on 16 vCPUs (AMD EPYC)."]}